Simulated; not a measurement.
{"material": "F-43m ThNiSn(100) on Pnma Ca₂Ge(100)", "family": "junctions of semiconductors and insulators", "design": {"substrate": "Ca2Ge", "film": "ThNiSn", "fit": 1}, "method": "One abrupt interface between two stoichiometric slabs in vacuum, at 0 K, with the film strained to the substrate. Indices are on the axes of each space group's standard setting. Each crystal was relaxed beforehand in r²SCAN+rVV10 in VASP. The learned potential PET-MAD ranked its faces and endings, and with D3 chose the arrangement, and but for magnetic metals and some other magnets set the film's thinning and inner displacements and each slab's far face, which DFT holds as they are. r²SCAN+rVV10 in our DFT code (PAW, 480 eV, dipole correction) relaxed up to 6 Å on each side of the interface, and the same atoms of each slab alone, for up to three pairs of endings. The values are those of the pair with the highest work of separation less the cost of its two cuts, which is the potential's less what the bare slabs gain in DFT. Band edges are those of the unstrained bulk crystals in HSE06, plus any spin–orbit shift from r²SCAN in VASP, lined up by the atoms' potentials in each slab's middle, and followed to the interface along any field there.", "check_against_measurements": {"summary": "The valence offsets were compared with published measurements on 103 pairs, whatever face was measured, and the conduction offsets on 40, many of them derived from measured gaps. They were 0.91 and 0.93 eV off (root mean square). Half of the valence offsets were within 0.38 eV, but 19 missed by over 1 eV, and the worst by 3.9 eV. Sorted afterwards, those with a face that is said to be made neutral by a partly filled plane, or with a warning of a field, did no better than predicting no change, and those with a gap of over 6 eV were about 1.2 eV off. The work and the dipole are unchecked. About a fifth of the library was added after this comparison: most of its magnets, ordered alloys and semimetals, every crystal of over 24 atoms, and those with Pr, Nd or a noble gas.", "properties": {"valence offset": {"bar": "missed, with a mean error in a change of 0.92 eV, against a bar of 0.35 and 1.76 for predicting no change", "least_change_taken_as_resolved": "0.95 eV"}, "conduction offset": {"bar": "missed, with a mean error in a change of 0.70 eV, against a bar of 0.35 and 1.42 for predicting no change", "least_change_taken_as_resolved": "0.95 eV"}}}, "known_limit": "Our DFT code often warns that a k-mesh, which is shifted off Γ, lacks the crystal's symmetry. For 107 bulk crystals with that warning, the HSE06 gaps were within 0.1 eV of VASP's. Its effect on the slabs is untested.", "warnings": ["Nothing tests how far the two crystals would react in time, or whether this interface could be grown. Other faces, endings or oxygen contents can give very different values."], "caution": "Some of these results are doubtful; see the notes after them.", "substrate": {"formula": "Ca2Ge", "space_group": "Pnma", "lattice_lengths_A": [7.615, 4.823, 8.999], "face": "(100)", "cells_in_the_ending": 1, "outer_planes_before_relaxing": "Ca, Ca at 1.0 Å, Ge₂ at 1.8 Å, Ca at 2.5 Å (the cut goes through a plane of Ca₂, and leaves it partly filled, with Ca)", "on_the_relaxed_bare_face": "each element's outermost atom lies at a depth of 0.0 Å for Ca and 1.1 Å for Ge", "hse06_gap_eV": 0.69, "r2scan_rvv10_gap_without_spin_orbit_coupling_eV": 0.56, "spin_orbit_coupling_included": true, "bare_ionisation_energy_eV": 2.42, "bare_electron_affinity_eV": 1.73}, "film": {"formula": "ThNiSn", "space_group": "F-43m", "lattice_lengths_A": [6.542, 6.542, 6.542], "face": "(100)", "cells_in_the_ending": 2, "outer_planes_before_relaxing": "Ni, Th₂Sn₂ at 1.6 Å", "on_the_relaxed_bare_face": "each element's outermost atom lies at a depth of 0.0 Å for Ni, 0.9 Å for Sn and 0.9 Å for Th", "note": "The lattice lengths are the unstrained crystal's, and the bare levels the strained film's.", "hse06_gap_eV": 0.23, "r2scan_rvv10_gap_without_spin_orbit_coupling_eV": 0.43, "spin_orbit_coupling_included": true, "bare_ionisation_energy_eV": 3.95, "bare_electron_affinity_eV": 3.72}, "fit": "4 cells of ThNiSn(100) on 2 of Ca₂Ge(100), with [01-1] along [001], in 86.8 Å² and 156 atoms; the film is strained by +4.2% and −2.7% in the plane and +0.0% along its normal", "values": {"valence_offset_eV": -0.01, "conduction_offset_eV": -0.47, "work_of_separation_J_per_m2": 1.41, "shortest_distance_across_A": 2.43, "interface_dipole_eV": 1.52, "alignment": "between types I and II, as the two valence edges are nearly level"}, "standard_errors": {}, "definitions": {"valence_offset_eV": "The film's valence edge less the substrate's.", "conduction_offset_eV": "The film's conduction edge less the substrate's.", "work_of_separation_J_per_m2": "The energy to part the interface into two relaxed slabs, with the film still strained.", "shortest_distance_across_A": "The shortest distance between an atom of the substrate and one of the film.", "interface_dipole_eV": "How far joining raises the film's levels against the substrate's, from where a common vacuum level puts them."}, "search": ["the learned potential PET-MAD, with D3's dispersion, relaxed 32 placings, and has a work of separation of 1.42 J/m² for this one", "Ca₂Ge ends, before relaxing and in one cell of its face, in Ca, Ca at 1.0 Å, Ge₂ at 1.8 Å, Ca at 2.5 Å (the cut goes through a plane of Ca₂, and leaves it partly filled, with Ca)", "ThNiSn(100) is made neutral by a partly filled outer plane, and ends, before relaxing and in 2 cells of its face, in Ni, Th₂Sn₂ at 1.6 Å"], "other_endings": [], "bonding": "shortest distance across 2.43 Å (Ni–Ge, the film's atom first); contacts within 1.17 times their covalent radii and 0.7 Å of both atoms' shortest: Ni–Ge 1.2 per nm² at 2.43 Å, Ni–Ca 4.6 per nm² at 2.70–3.12 Å, Sn–Ca 4.6 per nm² at 2.97–3.15 Å, Th–Ge 2.3 per nm² at 3.45–3.72 Å", "structure": {"cell_A": [[0.0, 8.999, 0.0], [-9.646, 0.0, 0.0], [0.0, 0.0, 60.48]], "symbols": "Ca Ca Ge Ge Ca Ca Ca Ca Ge Ge Ca Ca Ca Ca Ge Ge Ca Ca Ca Ca Ge Ge Ca Ca Ca Ca Ge Ge Ca Ca Ca Ca Ge Ge Ca Ca Ca Ca Ge Ge Ca Ca Ca Ca Ge Ge Ca Ca Ca Ca Ge Ge Ca Ca Ca Ca Ge Ge Ca Ca Ca Ca Ge Ge Ca Ca Ca Ca Ge Ge Ca Ca Ni Th Sn Th Sn Ni Ni Th Sn Th Sn Ni Ni Th Sn Th Sn Ni Ni Th Sn Th Sn Ni Ni Th Sn Th Sn Ni Ni Th Sn Th Sn Ni Ni Th Sn Th Sn Ni Ni Th Sn Th Sn Ni Ni Th Sn Th Sn Ni Ni Th Sn Th Sn Ni Ni Th Sn Th Sn Ni Ni Th Sn Th Sn Ni Ni Th Sn Th Sn Ni Ni Th Sn Th Sn Ni", "substrate_atoms": 72, "positions_from_the_learned_potential_A": [[-3.62, 7.31, 7.7], [-3.62, 3.65, 8.17], [-1.21, 5.56, 8.8], [-3.62, 0.96, 9.27], [-1.2, 8.48, 9.89], [-1.2, 2.9, 10.78], [-3.62, 6.12, 11.15], [-3.62, 0.69, 12.23], [-1.21, 8.07, 12.89], [-3.62, 3.57, 12.94], [-1.21, 5.19, 13.64], [-1.21, 1.6, 14.68], [-3.62, 7.39, 14.96], [-3.62, 3.81, 15.99], [-1.21, 5.43, 16.7], [-3.62, 0.93, 16.75], [-1.21, 8.31, 17.45], [-1.21, 2.89, 18.49], [-3.62, 6.1, 18.77], [-3.62, 0.69, 19.8], [-1.21, 8.07, 20.5], [-3.62, 3.57, 20.56], [-1.21, 5.19, 21.26], [-1.21, 1.6, 22.29], [-3.62, 7.39, 22.57], [-3.62, 3.81, 23.61], [-1.21, 5.43, 24.31], [-3.65, 0.97, 24.39], [-1.22, 8.34, 24.95], [-1.21, 2.91, 26.09], [-3.54, 6.09, 26.53], [-3.62, 0.56, 27.44], [-1.19, 8.03, 27.83], [-3.51, 3.49, 28.7], [-1.1, 5.45, 29.08], [-1.05, 1.6, 29.33], [-8.44, 7.31, 7.7], [-8.44, 3.65, 8.17], [-6.03, 5.56, 8.8], [-8.44, 0.96, 9.27], [-6.03, 8.48, 9.89], [-6.03, 2.9, 10.78], [-8.44, 6.12, 11.15], [-8.44, 0.69, 12.23], [-6.03, 8.07, 12.89], [-8.44, 3.57, 12.94], [-6.03, 5.19, 13.64], [-6.03, 1.6, 14.68], [-8.44, 7.39, 14.96], [-8.44, 3.81, 15.99], [-6.03, 5.43, 16.7], [-8.44, 0.93, 16.75], [-6.03, 8.31, 17.45], [-6.03, 2.89, 18.49], [-8.44, 6.1, 18.77], [-8.44, 0.69, 19.8], [-6.03, 8.07, 20.5], [-8.44, 3.57, 20.56], [-6.03, 5.19, 21.26], [-6.03, 1.6, 22.29], [-8.44, 7.39, 22.57], [-8.44, 3.81, 23.61], [-6.03, 5.43, 24.31], [-8.4, 0.93, 24.29], [-6.0, 8.28, 25.1], [-6.06, 2.89, 26.02], [-8.5, 6.07, 26.4], [-8.43, 0.52, 27.25], [-6.04, 8.09, 28.15], [-8.47, 3.48, 28.23], [-6.14, 5.36, 29.09], [-6.16, 1.85, 29.38], [-8.88, 5.81, 52.78], [-8.88, 8.14, 51.64], [-1.62, 5.82, 51.76], [-8.88, 3.5, 51.64], [-1.67, 1.32, 51.76], [-6.46, 3.58, 50.09], [-1.64, 3.57, 50.1], [-1.65, 1.32, 48.44], [-8.88, 3.56, 48.43], [-1.64, 5.82, 48.44], [-8.88, 8.08, 48.43], [-8.88, 5.82, 46.84], [-8.88, 1.32, 46.84], [-8.88, 8.07, 45.18], [-6.47, 1.32, 45.19], [-8.88, 3.57, 45.18], [-1.65, 1.32, 45.19], [-6.47, 3.57, 43.57], [-1.64, 3.57, 43.57], [-6.47, 5.82, 41.91], [-8.88, 3.57, 41.92], [-1.64, 5.82, 41.91], [-4.06, 3.57, 41.92], [-8.88, 5.82, 40.3], [-8.88, 1.32, 40.3], [-8.88, 8.07, 38.64], [-1.65, 5.82, 38.65], [-8.88, 3.57, 38.64], [-1.65, 1.32, 38.65], [-6.47, 3.57, 37.03], [-1.64, 3.57, 37.03], [-6.46, 5.83, 35.38], [-8.86, 3.57, 35.35], [-1.64, 5.82, 35.38], [-4.06, 3.57, 35.38], [-8.86, 5.83, 33.68], [-8.87, 1.32, 33.72], [-4.1, 3.58, 32.08], [-1.61, 5.84, 32.19], [-8.82, 3.58, 32.04], [-1.63, 1.33, 32.28], [-1.96, 3.58, 30.93], [-4.06, 1.31, 52.78], [-4.05, 3.64, 51.64], [-6.44, 1.32, 51.76], [-4.06, 8.0, 51.64], [-6.49, 5.82, 51.76], [-1.64, 8.07, 50.09], [-6.46, 8.07, 50.1], [-6.47, 5.82, 48.44], [-4.05, 8.06, 48.43], [-6.46, 1.32, 48.44], [-4.05, 3.58, 48.43], [-4.06, 1.32, 46.84], [-4.06, 5.82, 46.84], [-4.06, 3.57, 45.18], [-1.65, 5.82, 45.19], [-4.06, 8.07, 45.18], [-6.47, 5.82, 45.19], [-1.64, 8.07, 43.57], [-6.47, 8.07, 43.57], [-1.64, 1.32, 41.91], [-4.06, 8.07, 41.92], [-6.47, 1.32, 41.91], [-8.88, 8.07, 41.92], [-4.06, 1.32, 40.3], [-4.06, 5.82, 40.3], [-4.06, 3.57, 38.64], [-6.47, 1.32, 38.65], [-4.06, 8.07, 38.64], [-6.47, 5.82, 38.65], [-1.64, 8.07, 37.03], [-6.47, 8.07, 37.03], [-1.64, 1.32, 35.42], [-4.04, 8.07, 35.35], [-6.46, 1.31, 35.42], [-8.88, 8.07, 35.34], [-4.06, 1.3, 33.76], [-4.06, 5.86, 33.72], [-8.91, 8.07, 31.99], [-6.48, 1.24, 32.27], [-4.02, 8.07, 31.98], [-6.48, 5.89, 32.15], [-6.32, 8.1, 30.58]], "relaxed_positions_A": [[-3.62, 7.31, 7.7], [-3.62, 3.65, 8.17], [-1.21, 5.56, 8.8], [-3.62, 0.96, 9.27], [-1.2, 8.48, 9.89], [-1.2, 2.9, 10.78], [-3.62, 6.12, 11.15], [-3.62, 0.69, 12.23], [-1.21, 8.07, 12.89], [-3.62, 3.57, 12.94], [-1.21, 5.19, 13.64], [-1.21, 1.6, 14.68], [-3.62, 7.39, 14.96], [-3.62, 3.81, 15.99], [-1.21, 5.43, 16.7], [-3.62, 0.93, 16.75], [-1.21, 8.31, 17.45], [-1.21, 2.89, 18.49], [-3.62, 6.1, 18.77], [-3.62, 0.69, 19.8], [-1.21, 8.07, 20.5], [-3.62, 3.57, 20.56], [-1.21, 5.19, 21.26], [-1.21, 1.6, 22.29], [-3.62, 7.39, 22.57], [-3.62, 3.81, 23.61], [-1.21, 5.43, 24.31], [-3.66, 0.97, 24.38], [-1.22, 8.32, 24.98], [-1.21, 2.9, 26.1], [-3.55, 6.04, 26.56], [-3.64, 0.57, 27.43], [-1.2, 8.04, 27.86], [-3.54, 3.5, 28.67], [-1.17, 5.47, 29.12], [-1.14, 1.61, 29.35], [-8.44, 7.31, 7.7], [-8.44, 3.65, 8.17], [-6.03, 5.56, 8.8], [-8.44, 0.96, 9.27], [-6.03, 8.48, 9.89], [-6.03, 2.9, 10.78], [-8.44, 6.12, 11.15], [-8.44, 0.69, 12.23], [-6.03, 8.07, 12.89], [-8.44, 3.57, 12.94], [-6.03, 5.19, 13.64], [-6.03, 1.6, 14.68], [-8.44, 7.39, 14.96], [-8.44, 3.81, 15.99], [-6.03, 5.43, 16.7], [-8.44, 0.93, 16.75], [-6.03, 8.31, 17.45], [-6.03, 2.89, 18.49], [-8.44, 6.1, 18.77], [-8.44, 0.69, 19.8], [-6.03, 8.07, 20.5], [-8.44, 3.57, 20.56], [-6.03, 5.19, 21.26], [-6.03, 1.6, 22.29], [-8.44, 7.39, 22.57], [-8.44, 3.81, 23.61], [-6.03, 5.43, 24.31], [-8.4, 0.94, 24.32], [-6.02, 8.28, 25.15], [-6.06, 2.9, 26.04], [-8.54, 6.04, 26.46], [-8.44, 0.53, 27.34], [-6.04, 8.1, 28.22], [-8.52, 3.49, 28.33], [-6.14, 5.37, 29.13], [-6.15, 1.89, 29.41], [-8.84, 5.81, 52.79], [-8.83, 8.15, 51.65], [-1.57, 5.83, 51.77], [-8.83, 3.51, 51.65], [-1.62, 1.33, 51.77], [-6.41, 3.58, 50.1], [-1.6, 3.58, 50.1], [-1.6, 1.33, 48.45], [-8.83, 3.57, 48.44], [-1.6, 5.82, 48.45], [-8.83, 8.08, 48.44], [-8.83, 5.82, 46.85], [-8.83, 1.33, 46.85], [-8.83, 8.08, 45.18], [-6.42, 1.33, 45.2], [-8.83, 3.58, 45.18], [-1.6, 1.33, 45.2], [-6.42, 3.57, 43.58], [-1.6, 3.57, 43.58], [-6.42, 5.83, 41.91], [-8.84, 3.58, 41.93], [-1.6, 5.83, 41.91], [-4.01, 3.58, 41.93], [-8.83, 5.82, 40.31], [-8.83, 1.33, 40.31], [-8.83, 8.08, 38.64], [-1.6, 5.83, 38.66], [-8.83, 3.58, 38.64], [-1.6, 1.33, 38.66], [-6.42, 3.57, 37.04], [-1.6, 3.57, 37.04], [-6.43, 5.83, 35.39], [-8.83, 3.58, 35.34], [-1.61, 5.82, 35.39], [-4.02, 3.58, 35.37], [-8.82, 5.84, 33.73], [-8.84, 1.31, 33.76], [-4.07, 3.58, 32.08], [-1.59, 5.88, 32.22], [-8.8, 3.58, 32.04], [-1.6, 1.29, 32.3], [-1.85, 3.59, 31.04], [-4.01, 1.31, 52.79], [-4.01, 3.65, 51.65], [-6.39, 1.33, 51.77], [-4.01, 8.01, 51.65], [-6.45, 5.83, 51.77], [-1.59, 8.08, 50.1], [-6.42, 8.08, 50.1], [-6.43, 5.82, 48.45], [-4.01, 8.07, 48.44], [-6.42, 1.33, 48.45], [-4.01, 3.58, 48.44], [-4.01, 1.33, 46.85], [-4.01, 5.82, 46.85], [-4.01, 3.58, 45.18], [-1.6, 5.83, 45.2], [-4.01, 8.08, 45.18], [-6.42, 5.83, 45.2], [-1.6, 8.07, 43.58], [-6.42, 8.07, 43.58], [-1.6, 1.33, 41.91], [-4.01, 8.08, 41.93], [-6.42, 1.33, 41.91], [-8.84, 8.08, 41.93], [-4.01, 1.33, 40.31], [-4.01, 5.82, 40.31], [-4.01, 3.58, 38.64], [-6.42, 1.33, 38.66], [-4.01, 8.08, 38.64], [-6.42, 5.83, 38.66], [-1.6, 8.07, 37.04], [-6.42, 8.07, 37.04], [-1.61, 1.33, 35.43], [-4.01, 8.07, 35.34], [-6.43, 1.32, 35.43], [-8.84, 8.07, 35.33], [-4.03, 1.29, 33.8], [-4.04, 5.87, 33.77], [-8.85, 8.08, 31.96], [-6.44, 1.25, 32.3], [-4.0, 8.08, 31.97], [-6.43, 5.87, 32.18], [-6.35, 8.09, 30.63]], "largest_force_eV_per_A": 0.024}, "notes_on_the_results": {"warnings": ["Ca₂Ge's bare levels, and so the dipole, are those of its partly filled plane, and may be far from a real surface's. So may the line-up, where the crystals hardly bond.", "ThNiSn's bare levels, and so the dipole, are those of its partly filled plane, and may be far from a real surface's. So may the line-up, where the crystals hardly bond."]}, "run_times": ["structure search with the learned potential PET-MAD and D3 (156 atoms): 164 s on 16 vCPUs (AMD EPYC).", "r²SCAN+rVV10 potentials and edges of a bulk crystal in our DFT code, 2 runs (3 to 12 atoms): 6 s each on 16 vCPUs (AMD EPYC).", "HSE06 band edges of a bulk crystal in our DFT code, 2 runs (3 to 12 atoms): 10 to 14 s each on 16 vCPUs (AMD EPYC).", "r²SCAN+rVV10 relaxation of a slab in our DFT code, 3 runs (72 to 156 atoms): 86 to 1,186 s each on 16 vCPUs (AMD EPYC, Intel Xeon).", "r²SCAN+rVV10 single point of a slab in our DFT code, 3 runs (72 to 156 atoms): 80 to 317 s each on 16 vCPUs (Intel Xeon)."]}